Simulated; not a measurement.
{"formula": "Ca2SiS8O28", "space_group": "P2_1/c", "property": "orbital make-up of the electronic states", "method": {"name": "r²SCAN, with Löwdin's projections of the states", "program": "our DFT code", "known_error": "In our tests on 61 crystals, our DFT code and VASP agreed within 0.05 eV on a centre and 1 point on a share nine times in ten, but another choice of orbitals often changes a share by 10 to 60% of itself, and typically moves a centre by 0.1 eV, or by 0.3 for an early metal's d and 0.7 for a metal's p."}, "notes": ["Our DFT code projects the states on free atoms' orbitals, made orthogonal by Löwdin's method, and our own script averages over energy, so counts and shares are approximate.", "A shell's centre is the mean energy of the middle 80% of its filled states, over all its element's atoms, and its marks are the means around their 10% and 90% points. Its count includes its share of the bonds, so a formally empty shell has one too.", "Energies are from the valence-band top, and states are counted down to −12 eV. A shell may have gaps between its marks, so its centre is a mean and needn't be a level. Weight in a distant band can pull a mark far out, and the centre too.", "The shares of the highest filled and the lowest empty state are means over any states that are degenerate with them. Those within 0.3 eV can differ, since a flatter band nearby can outweigh that state.", "The empty d shell of Ca is projected on for the shares, and not for the counts.", "The d shell of Ca is wide enough to take in part of the neighbours' states, so its weight in the filled states can be too high.", "The remaining notes are on the crystal's structure and ground state.", "The gap in r²SCAN is typically 20 to 30% too narrow, by our tests."], "caution": "Some of these results are doubtful; see the notes after them.", "structure": {"cell": {"a": 6.843, "b": 12.55, "c": 13.236, "beta": 114.05}, "sites": [["Ca", "4e", 0.3667, 0.1294, 0.6597], ["Si", "2a", 0, 0, 0], ["S", "4e", 0.1382, 0.7195, 0.5968], ["S", "4e", 0.1766, 0.525, 0.8938], ["S", "4e", 0.2584, 0.0902, 0.2254], ["S", "4e", 0.2799, 0.1522, 0.94], ["O", "4e", 0.0495, 0.0452, 0.6579], ["O", "4e", 0.0415, 0.189, 0.8561], ["O", "4e", 0.0633, 0.6903, 0.0268], ["O", "4e", 0.0762, 0.0258, 0.1421], ["O", "4e", 0.142, 0.6221, 0.531], ["O", "4e", 0.1998, 0.0899, 0.3277], ["O", "4e", 0.2358, 0.0606, 1.0021], ["O", "4e", 0.2592, 0.0143, 0.5051], ["O", "4e", 0.2421, 0.1998, 0.1929], ["O", "4e", 0.3071, 0.6019, 0.8695], ["O", "4e", 0.3289, 0.7281, 0.6953], ["O", "4e", 0.3731, 0.1167, 0.8678], ["O", "4e", 0.3798, 0.2376, 0.0146], ["O", "4e", 0.4593, 0.0376, 0.2515]], "relaxed_in": "r²SCAN", "starting_structure": "a guess, made by putting other elements into another crystal's structure, and relaxing or resizing it with learned potentials"}, "values": {"filled_shells": {"Si 3p": {"electrons_per_atom": 1.0, "centre_eV": -8.68, "lower_mark_eV": -10.7, "upper_mark_eV": -3.9}, "S 3p": {"electrons_per_atom": 1.3, "centre_eV": -6.7, "lower_mark_eV": -10.7, "upper_mark_eV": -3.1}, "O 2p": {"electrons_per_atom": 4.8, "centre_eV": -3.36, "lower_mark_eV": -7.6, "upper_mark_eV": -0.9}}, "shares_within_0.3_eV_of_the_valence_band_top_percent": {"O 2p": 99, "the rest": 1}, "shares_within_0.3_eV_of_the_conduction_band_bottom_percent": {"O 2p": 17, "S 3p": 4, "Ca 3d": 2, "the rest": 77}, "shares_of_the_highest_filled_state_percent": {"O 2p": 99, "the rest": 1}, "shares_of_the_lowest_empty_state_percent": {"O 2p": 15, "S 3p": 2, "Ca 3d": 1, "the rest": 82}}, "ground_state": {"method": "r²SCAN", "program": "our DFT code", "energy_above_hull_meV_per_atom": 0, "magnetic_order": "none"}, "notes_on_the_results": {"notes": ["What a shell has below the lowest energy that is counted, as in the 2s bands of N, O and F, is left out, so its count can be short. That limit may run through a band here, so the marks and centres of Si 3p and S 3p may depend on it.", "The rest of the states lies in shells that aren't named, such as most elements' outer s, or in no orbital, as between the atoms. At the conduction-band bottom it is so large that the named shells are a poor description. Most metals' empty p shells aren't projected on, so their neighbours' counts and shares take in part of that weight."]}, "run_times": {"this_property": ["Our DFT code, r²SCAN single point with density of states, 2 runs (78 atoms, 36 k-points, 200-point k-mesh for the density of states): 5.0 to 5.1 min each on 16 vCPUs (AMD EPYC).", "Of these, the runs added for the analysis of the shells (methods run: r²SCAN) used 82 vCPU-minutes.", "Of these, the runs added for the analysis of the band edges (methods run: r²SCAN) used 81 vCPU-minutes.", "A calculation may also rest on runs that weren't added for it."]}}